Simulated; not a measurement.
{"title": "Ordered monolayers of R–Si(OH)₃ (R = 11-hydroxyundecyl) on α-quartz SiO₂(0001) with 9.7 geminal silanols per nm²", "method": "Plane-wave PAW DFT in VASP 6.6.1, at 0 K with no vibrations. rev-vdW-DF2 relaxed the structures, and r²SCAN+rVV10, optB88-vdW and BEEF-vdW are single points on those. The three vdW-DFs use VASP's recommended PAW datasets at 500 eV, and r²SCAN+rVV10 harder ones at 600 eV. The single points have real-space projectors, a dipole correction and on a metal a finer mesh of k-points than the relaxations. Smearing is Gaussian, of 0.15 eV on a metal and otherwise 0.03, and energies are extrapolated to none. At each density, rigid molecules with extended chains were packed from random starts, the learned potential PET-MAD-S with D3 relaxed and varied the best of those, and DFT relaxed the lowest few. The free molecule is the lowest of up to four conformers, with its chain extended.", "known_errors": "This kind of calculation missed our marks against measured monolayers, each of which was compared at its measured density, or else at the one with the lowest energy per molecule. For 33 layers the change of work function was off by 0.5 to 0.6 eV (69 to 87%, by the functional), mostly too negative, which is about as poor as guessing one value. Only 8 of those were measured from a clean face, and there rev-vdW-DF2 was off by 0.4 eV (56%). The tilts of 22 were off by 23° (109%), mostly too large. The thicknesses of 13 were off by 18%, and the densities of 18 by 19%, both mostly too small. The energies are unchecked. A second, harder search of 55 random layers found a packing over 0.1 eV lower for 3 of them, by up to 0.3 eV (16%). It moved their changes of work function, which depend strongly on the packing, by about 0.14 eV (12%) on average, and by up to 1.6 eV. Finer k-points moved 16 layers' energies by at most 0.02 eV (0.3% on average). The layer is a perfect crystal with at most three molecules in its cell, on a flat face. So small a cell can space the heads unevenly, which overstates a layer's crowding. A real layer has disordered chains, domains and pinholes, and may rebuild the face, as thiolates do on Cu, Ag and Au by binding adatoms. The search started from the stated form of the head, with acidic protons free to move, so another form may be lower. No barrier to forming the layer, or to its falling apart, was calculated. The energies leave out the entropy that a gas loses on binding, and any solvent, so they don't by themselves say which density forms. Its silanols aren't condensed with each other, as a real silane layer's partly are.", "face": {"name": "α-quartz SiO₂(0001) with 9.7 geminal silanols per nm²", "made": "The slab was cut from the bulk crystal, with five planes of Si. Its lowest layers are held at the bulk's places, and their cut bonds are capped with OH. Its top was annealed with the learned potential PET-MAD-S 1.6, and r²SCAN+rVV10 then chose among several forms. It keeps the lattice constants of r²SCAN+rVV10, and was relaxed again in each layer's own cell."}, "molecule": {"formula": "C₁₁H₂₆O₄Si", "smiles": "O[Si](O)(O)CCCCCCCCCCCO", "R": "11-hydroxyundecyl"}, "equation": "O–H* + R–Si(OH)₃ → O–Si(OH)₂R* + H₂O", "notation": "* marks what is on the face, and a negative energy is downhill from the clean face and the gas. A tilt is from the face's normal, and the thickness runs from the clean face's highest atom to each molecule's highest, both other than H, and is averaged over the cell's molecules. The change of work function is that of the vacuum level over the face, against that under the slab. It leaves out band bending.", "layers": [{"molecules_per_nm²": 4.87, "area_per_molecule_Å²": 20.5, "molecules_in_the_cell": 1, "k_points": "4×4", "energy_of_the_equation_per_molecule_eV": {"rev-vdW-DF2": -1.29, "r²SCAN+rVV10": -1.43, "optB88-vdW": -1.83, "BEEF-vdW": -0.66}, "energy_per_area_in_rev-vdW-DF2_eV_per_nm²": -6.3, "change_of_work_function_eV": {"rev-vdW-DF2": -0.92, "r²SCAN+rVV10": -0.92, "optB88-vdW": -0.91, "BEEF-vdW": -0.9}, "tilt_of_each_tail_degrees": [37], "thickness_Å": 14.5, "gauche_bonds_within_the_cell's_tails": 0, "each_molecule's_bonds_to_the_face_Å": ["Si–O 1.64"], "packings_relaxed_with_the_potential": 80, "DFT's_other_packings_above_it_eV_per_molecule": [0.03, 0.05], "notes_on_the_results": {"doubts": ["One of the face's O has moved by 0.9 Å under the layer, and the values include that change of the face."]}}, {"molecules_per_nm²": 3.25, "area_per_molecule_Å²": 30.8, "molecules_in_the_cell": 2, "k_points": "2×4", "energy_of_the_equation_per_molecule_eV": {"rev-vdW-DF2": -1.26, "r²SCAN+rVV10": -1.31, "optB88-vdW": -1.75, "BEEF-vdW": -0.94}, "energy_per_area_in_rev-vdW-DF2_eV_per_nm²": -4.1, "change_of_work_function_eV": {"rev-vdW-DF2": -0.45, "r²SCAN+rVV10": -0.46, "optB88-vdW": -0.45, "BEEF-vdW": -0.45}, "tilt_of_each_tail_degrees": [55, 53], "thickness_Å": 11.2, "gauche_bonds_within_the_cell's_tails": 0, "each_molecule's_bonds_to_the_face_Å": ["Si–O 1.69", "Si–O 1.66"], "packings_relaxed_with_the_potential": 80, "DFT's_other_packings_above_it_eV_per_molecule": [0.08, 0.09], "notes_on_the_results": {"doubts": ["One of the face's O has moved by 0.8 Å under the layer, and the values include that change of the face."]}}], "between_the_densities": {"molecules_per_nm²_with_the_lowest_energy_per_molecule": {"rev-vdW-DF2": 4.87, "r²SCAN+rVV10": 4.87, "optB88-vdW": 4.87, "BEEF-vdW": 3.25}, "one_density_is_within_0.05_eV_of_the_lowest_in_every_method": false, "energy_of_each_added_molecule_eV": {"from 3.25 to 4.87 per nm²": {"rev-vdW-DF2": -1.4, "r²SCAN+rVV10": -1.7, "optB88-vdW": -2.0, "BEEF-vdW": -0.1}}, "note": "An added molecule's energy is a small difference between two layers, which magnifies their errors several times."}, "structure_of_one_layer": {"molecules_per_nm²": 4.87, "cell_Å": [[-0.92, 4.78, 0.0], [-4.599, 1.593, 0.0], [0.0, 0.0, 48.0]], "atoms_Å": ["Si -0.49 2.56 2.10 held", "O -4.12 5.29 2.70 held", "O -0.87 1.54 3.29 held", "Si -2.13 0.74 3.89 held", "O -2.54 4.10 4.50", "O -2.85 1.56 5.10", "Si -2.89 3.07 5.71", "O -4.36 3.38 6.33", "O -1.82 3.25 6.92", "Si -5.11 4.13 7.56", "O -4.21 5.29 8.26", "O -0.85 1.42 8.70", "Si -2.07 0.57 9.34", "O -4.30 3.22 1.00 held", "H -4.60 2.30 1.01 held", "O -1.66 3.46 1.44 held", "H -2.56 3.19 1.19 held", "O -2.51 1.21 10.76", "O -2.48 3.82 9.69", "H -3.19 3.36 10.23", "Si -3.52 1.43 12.04", "O -4.75 0.33 11.98", "O -4.03 2.96 11.73", "C -2.60 1.17 13.63", "C -3.17 1.78 14.92", "C -4.39 1.07 15.50", "C -4.77 1.66 16.86", "C -5.98 1.02 17.54", "C -6.28 1.64 18.91", "C -7.49 1.03 19.61", "C -7.77 1.65 20.98", "C -8.98 1.05 21.69", "C -9.26 1.69 23.04", "C -10.46 1.09 23.74", "O -10.76 1.89 24.90", "H -5.27 0.41 11.13", "H -4.85 3.48 11.94", "H -2.47 0.08 13.74", "H -1.59 1.59 13.48", "H -2.38 1.78 15.69", "H -3.42 2.84 14.76", "H -4.17 -0.01 15.61", "H -5.24 1.13 14.80", "H -3.90 1.57 17.54", "H -4.95 2.74 16.75", "H -6.87 1.12 16.89", "H -5.81 -0.06 17.66", "H -6.44 2.73 18.79", "H -5.39 1.53 19.56", "H -8.38 1.13 18.96", "H -7.33 -0.06 19.73", "H -6.88 1.55 21.62", "H -7.93 2.74 20.85", "H -8.82 -0.04 21.81", "H -9.87 1.15 21.04", "H -8.37 1.60 23.70", "H -9.45 2.77 22.91", "H -11.33 1.08 23.05", "H -10.26 0.04 24.04", "H -11.44 1.44 25.43"]}, "run_times": ["rev-vdW-DF2 relaxation of a molecule in VASP, with the learned potential PET-MAD-S choosing the steps, 3 runs (42 atoms): 649 to 907 s each on 32 vCPUs (AMD EPYC).", "single points of a molecule in VASP, in rev-vdW-DF2, optB88-vdW, BEEF-vdW (42 atoms): 498 s on 32 vCPUs (AMD EPYC).", "single points of a molecule in VASP, in r²SCAN+rVV10 (42 atoms): 522 s on 32 vCPUs (AMD EPYC).", "rev-vdW-DF2 relaxation of a molecule in VASP, with the learned potential PET-MAD-S choosing the steps (3 atoms): 206 s on 8 vCPUs (AMD EPYC).", "single points of a molecule in VASP, in rev-vdW-DF2, optB88-vdW, BEEF-vdW (3 atoms): 410 s on 8 vCPUs (AMD EPYC).", "single points of a molecule in VASP, in r²SCAN+rVV10 (3 atoms): 295 s on 8 vCPUs (AMD EPYC).", "search over packings with the learned potential PET-MAD-S and D3 (60 atoms): 798 s on 16 vCPUs (AMD EPYC).", "rev-vdW-DF2 relaxation in VASP, with the learned potential PET-MAD-S choosing the steps, 9 runs (60 to 141 atoms): 584 to 2,384 s each on 32 vCPUs (AMD EPYC, Intel Xeon).", "rev-vdW-DF2 relaxation in VASP, with the learned potential PET-MAD-S choosing the steps, 2 runs (21 atoms): 463 to 1,542 s each on 16 vCPUs (AMD EPYC).", "single points in VASP, in rev-vdW-DF2, optB88-vdW, BEEF-vdW, 3 runs (60 to 141 atoms): 467 to 1,222 s each on 32 vCPUs (AMD EPYC, Intel Xeon).", "single points in VASP, in r²SCAN+rVV10, 4 runs (21 to 141 atoms): 374 to 1,396 s each on 32 vCPUs (AMD EPYC).", "single points in VASP, in rev-vdW-DF2, with spin, 2 runs (60 to 141 atoms): 372 to 898 s each on 32 vCPUs (AMD EPYC).", "single points in VASP, in rev-vdW-DF2, optB88-vdW, BEEF-vdW (21 atoms): 429 s on 16 vCPUs (AMD EPYC).", "search over packings with the learned potential PET-MAD-S and D3 (141 atoms): 1,288 s on 32 vCPUs (Intel Xeon)."]}